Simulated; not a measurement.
{"series": "N replaced by 2 O (1 for each (1×1) cell), on bare (100) faces of the class: metallic nitride", "what_changes": "the material, and with it the slab's cell and thickness", "about": "These values are gathered from the members' own records, and the series may have further members that aren't given here. A pair of members is compared in the methods that have both. The methods disagree on it if two put it in opposite orders, each by more than any stated margin, and it's otherwise too close to tell if one is within that margin. Signs are counted likewise. A percentage is null where the mean size is within the margin. Agreement between methods doesn't show that they're right.", "quantities": [{"quantity": "the mean energy of N(surface) + 2 H₂O(g) → 2 O(surface) + NH₃(g) + 1/2 H₂(g), in eV", "methods_and_checks": [{"for": ["bare HfN(100), at 9.8 per nm²", "bare NbN(100), at 10.3 per nm²", "bare TiN(100), at 11.2 per nm²", "bare VN(100), at 11.9 per nm²", "bare ZrN(100), at 9.5 per nm²"], "about": "r²SCAN+rVV10, on the lowest structures that a search on learned potentials and DFT's relaxations found. A mean or a change counts from the starting surface. RPBE and rev-vdW-DF2 are single points on the r²SCAN+rVV10 structures and lattice, and of those only rev-vdW-DF2 has dispersion. The cell keeps the untreated lattice, so a modified layer can be strained. Energies have no zero-point, thermal or spin–orbit terms, and none is a barrier. These values haven't been checked against measurements."}, {"for": ["bare cubic TaN(100), at 10.4 per nm²"], "about": "r²SCAN+rVV10, on the lowest structures that a search on learned potentials and DFT's relaxations found. A mean or a change counts from the starting surface. RPBE and rev-vdW-DF2 are single points on the r²SCAN+rVV10 structures and lattice, and of those only rev-vdW-DF2 has dispersion. The cell keeps the untreated lattice, so a modified layer can be strained. Energies have no zero-point, thermal or spin–orbit terms, and none is a barrier. These values haven't been checked against measurements. "}], "members": [{"member": "bare HfN(100), at 9.8 per nm²", "note": "Back bonds broken in the cell, besides those of the atoms that were exchanged: 5. Added atoms that lie beneath a neighbour: 6. Atoms other than H, N, O, S and halogens that lie over 1.2 Å from the starting places that they best match: 5 Hf (up to 2.9 Å; 3 lifted by over 1.5 Å, and at most 2.0). Its own record lists a doubt.", "r²SCAN+rVV10": -3.31, "RPBE": -2.76, "rev-vdW-DF2": -2.96}, {"member": "bare NbN(100), at 10.3 per nm²", "note": "Back bonds broken in the cell, besides those of the atoms that were exchanged: 3. Added atoms that lie beneath a neighbour: 3. Atoms other than H, N, O, S and halogens that lie over 1.2 Å from the starting places that they best match: 4 Nb (up to 3.7 Å; 3 lifted by over 1.5 Å, and at most 2.6). Its own record lists a doubt.", "r²SCAN+rVV10": -1.96, "RPBE": -1.48, "rev-vdW-DF2": -1.69}, {"member": "bare TiN(100), at 11.2 per nm²", "note": "Back bonds broken in the cell, besides those of the atoms that were exchanged: 6. Added atoms that lie beneath a neighbour: 8. Atoms other than H, N, O, S and halogens that lie over 1.2 Å from the starting places that they best match: 6 Ti (up to 2.8 Å; 4 lifted by over 1.5 Å, and at most 1.8).", "r²SCAN+rVV10": -2.36, "RPBE": -1.87, "rev-vdW-DF2": -2.08}, {"member": "bare VN(100), at 11.9 per nm²", "note": "Back bonds broken in the cell, besides those of the atoms that were exchanged: 5. Added atoms that lie beneath a neighbour: 6. Atoms other than H, N, O, S and halogens that lie over 1.2 Å from the starting places that they best match: 4 V (up to 3.3 Å; 3 lifted by over 1.5 Å, and at most 2.7). Its own record lists a doubt.", "r²SCAN+rVV10": -1.66, "RPBE": -1.09, "rev-vdW-DF2": -1.19}, {"member": "bare ZrN(100), at 9.5 per nm²", "note": "Back bonds broken in the cell, besides those of the atoms that were exchanged: 5. Added atoms that lie beneath a neighbour: 6. Atoms other than H, N, O, S and halogens that lie over 1.2 Å from the starting places that they best match: 5 Zr (up to 2.9 Å; 3 lifted by over 1.5 Å, and at most 2.0). Its own record lists a doubt.", "r²SCAN+rVV10": -3.05, "RPBE": -2.54, "rev-vdW-DF2": -2.73}, {"member": "bare cubic TaN(100), at 10.4 per nm²", "note": "Back bonds broken in the cell, besides those of the atoms that were exchanged: 7. Added atoms that lie beneath a neighbour: 6. Atoms other than H, N, O, S and halogens that lie over 1.2 Å from the starting places that they best match: 5 Ta (up to 3.4 Å; 4 lifted by over 1.5 Å, and at most 2.8). Its own record lists a doubt.", "r²SCAN+rVV10": -2.75, "RPBE": -2.3, "rev-vdW-DF2": -2.37}], "agreement": {"margin": 0.03, "all methods": {"on_each_member's_sign": {"agree": 6, "disagree": 0}, "on_each_pair's_order": {"agree": 15, "disagree": 0}}, "RPBE against r²SCAN+rVV10": {"on_each_member's_sign": {"agree": 6, "disagree": 0}, "on_each_pair's_order": {"agree": 15, "disagree": 0}, "mean_difference": 0.508, "mean_absolute_difference_as_percent_of_the_mean_size": 20.2, "mean_absolute_difference_in_changes_between_members_as_percent_of_their_mean_size": 7.0}, "rev-vdW-DF2 against r²SCAN+rVV10": {"on_each_member's_sign": {"agree": 6, "disagree": 0}, "on_each_pair's_order": {"agree": 15, "disagree": 0}, "mean_difference": 0.345, "mean_absolute_difference_as_percent_of_the_mean_size": 13.7, "mean_absolute_difference_in_changes_between_members_as_percent_of_their_mean_size": 11.2}}}, {"quantity": "the change of the work function, in eV", "methods_and_checks": [{"for": ["bare HfN(100), at 9.8 per nm²", "bare NbN(100), at 10.3 per nm²", "bare TiN(100), at 11.2 per nm²", "bare VN(100), at 11.9 per nm²", "bare ZrN(100), at 9.5 per nm²"], "about": "r²SCAN+rVV10, on the lowest structures that a search on learned potentials and DFT's relaxations found. A mean or a change counts from the starting surface. RPBE and rev-vdW-DF2 are single points on the r²SCAN+rVV10 structures and lattice, and of those only rev-vdW-DF2 has dispersion. The cell keeps the untreated lattice, so a modified layer can be strained. Energies have no zero-point, thermal or spin–orbit terms, and none is a barrier. These values haven't been checked against measurements. A rebuilt layer's shift of levels depends on the structure that its search ended in, which all the methods share. In 76 such layers a second search moved it by a mean 22% (0.24 eV) in r²SCAN+rVV10, and by up to 2 eV, with a change of sign. It moved 78 plain overlayers' shifts by a mean 4%, and seven of those by 0.05 to 0.5 eV."}, {"for": ["bare cubic TaN(100), at 10.4 per nm²"], "about": "r²SCAN+rVV10, on the lowest structures that a search on learned potentials and DFT's relaxations found. A mean or a change counts from the starting surface. RPBE and rev-vdW-DF2 are single points on the r²SCAN+rVV10 structures and lattice, and of those only rev-vdW-DF2 has dispersion. The cell keeps the untreated lattice, so a modified layer can be strained. Energies have no zero-point, thermal or spin–orbit terms, and none is a barrier. These values haven't been checked against measurements. A rebuilt layer's shift of levels depends on the structure that its search ended in, which all the methods share. In 76 such layers a second search moved it by a mean 22% (0.24 eV) in r²SCAN+rVV10, and by up to 2 eV, with a change of sign. It moved 78 plain overlayers' shifts by a mean 4%, and seven of those by 0.05 to 0.5 eV."}], "members": [{"member": "bare HfN(100), at 9.8 per nm²", "note": "Its own record lists a doubt.", "r²SCAN+rVV10": 0.24, "RPBE": 0.4, "rev-vdW-DF2": 0.26}, {"member": "bare NbN(100), at 10.3 per nm²", "note": "Its own record lists a doubt.", "r²SCAN+rVV10": 1.58, "RPBE": 1.56, "rev-vdW-DF2": 1.4}, {"member": "bare TiN(100), at 11.2 per nm²", "r²SCAN+rVV10": 0.88, "RPBE": 0.91, "rev-vdW-DF2": 0.8}, {"member": "bare VN(100), at 11.9 per nm²", "note": "Its own record lists a doubt.", "r²SCAN+rVV10": 2.21, "RPBE": 1.9, "rev-vdW-DF2": 1.7}, {"member": "bare ZrN(100), at 9.5 per nm²", "note": "Its own record lists a doubt.", "r²SCAN+rVV10": 0.65, "RPBE": 0.76, "rev-vdW-DF2": 0.59}, {"member": "bare cubic TaN(100), at 10.4 per nm²", "note": "Its own record lists a doubt.", "r²SCAN+rVV10": 2.24, "RPBE": 2.16, "rev-vdW-DF2": 2.01}], "agreement": {"margin": 0.03, "all methods": {"on_each_member's_sign": {"agree": 6, "disagree": 0}, "on_each_pair's_order": {"agree": 14, "disagree": 0, "too_close_to_tell": 1}}, "RPBE against r²SCAN+rVV10": {"on_each_member's_sign": {"agree": 6, "disagree": 0}, "on_each_pair's_order": {"agree": 14, "disagree": 0, "too_close_to_tell": 1}, "mean_difference": -0.0183, "mean_absolute_difference_as_percent_of_the_mean_size": 9.1, "mean_absolute_difference_in_changes_between_members_as_percent_of_their_mean_size": 19.3}, "rev-vdW-DF2 against r²SCAN+rVV10": {"on_each_member's_sign": {"agree": 6, "disagree": 0}, "on_each_pair's_order": {"agree": 14, "disagree": 0, "too_close_to_tell": 1}, "mean_difference": -0.173, "mean_absolute_difference_as_percent_of_the_mean_size": 13.8, "mean_absolute_difference_in_changes_between_members_as_percent_of_their_mean_size": 21.2}}}]}